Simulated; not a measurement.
{"formula": "Be4(P2S6)3", "space_group": "C2/m", "property": "effective masses", "method": {"name": "r²SCAN+rVV10 without spin–orbit coupling or phonons, as the bare bands' conductivity masses, averaged over each edge's carriers at 300 K", "program": "The DFT code and BoltzTraP2 26.3.1", "known_error": "In our tests against HSE06 with spin–orbit coupling, r²SCAN's mean masses were 8% off for the electrons of 12 semiconductors and 13% off for the holes of nine, which were mostly too light."}, "notes": ["The layers lie in the ab plane.", "A carrier's mass is the harmonic mean over directions.", "The distance to the next band is the least at one k-point, among the states within 0.1 eV of the edge.", "Coordinates of k are in the reciprocal axes of the conventional cell.", "The remaining notes are on the crystal's structure and ground state.", "The gap in r²SCAN+rVV10 is typically 20 to 30% too narrow, by our tests."], "structure": {"cell": {"a": 17.899, "b": 10.143, "c": 6.408, "beta": 97.63}, "sites": [["Be", "8j", 0.1228, 0.1699, 0.1794], ["P", "4i", 0.0253, 0, 0.8545], ["P", "4i", 0.2704, 0, 0.1202], ["P", "4i", 0.3702, 0, 0.8018], ["S", "4i", 0.0779, 0, 0.3385], ["S", "4i", 0.2511, 0, 0.7847], ["S", "4i", 0.3887, 0, 0.1373], ["S", "8j", 0.0835, 0.1686, 0.8503], ["S", "8j", 0.0865, 0.3423, 0.3274], ["S", "8j", 0.2398, 0.1672, 0.2519]], "relaxed_in": "r²SCAN+rVV10", "starting_structure": "a guess, made by putting other elements into another crystal's structure, and relaxing or resizing it with learned potentials"}, "values": {"electron_mass_mₑ": 1.4, "electron_masses_by_direction_mₑ": {"along a": 0.79, "along b": 1.2, "normal to the ab plane": 16}, "electron_mass_within_layers_mₑ": 0.94, "electron_density_of_states_mass_mₑ": 2.1, "effective_density_of_conduction_states_at_300_K_per_cm3": 7.4e+19, "conduction_bottom_at": "zone-boundary point k = (0, 0, 0.5)", "distance_to_the_next_conduction_band_eV": 0.17, "hole_mass_mₑ": 1.9, "hole_masses_by_direction_mₑ": {"along b": 0.82, "at 19° from [101]": 3.8, "at 31° from [10−1]": 17}, "hole_mass_within_layers_mₑ": 1.4, "hole_density_of_states_mass_mₑ": 3.9, "effective_density_of_valence_states_at_300_K_per_cm3": 1.9e+20, "valence_top_at": "zone-boundary point k = (1, 0, 0)", "distance_to_the_next_valence_band_eV": 0.02}, "ground_state": {"method": "r²SCAN+rVV10", "program": "dft", "energy_above_hull_meV_per_atom": 7, "magnetic_order": "none"}, "run_times": {"this_property": ["r²SCAN+rVV10 single point with band energies, 5 runs (28 atoms, 24 k-points): from 12 s (bands at 34 k-points) to 63 s (bands at 320 k-points) on 16 vCPUs (Intel Xeon), summing to 3.3 min.", "BoltzTraP2, band interpolation and Boltzmann transport (28 atoms, 6 bands, 478 irreducible k-points): 4 s on 4 vCPUs (AMD EPYC).", "Together these used 53 vCPU-minutes."]}}